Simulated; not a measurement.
{"material": "Cm InGa₃N₄(010) [wurtzite (11-20)] on Fm-3m Mg₂Si(111)", "family": "junctions of semiconductors and insulators", "design": {"substrate": "Mg2Si", "film": "InGa3N4", "fit": 1}, "method": "One abrupt interface between two stoichiometric slabs in vacuum, at 0 K, with the film strained to the substrate. Indices are on the axes of each space group's standard setting. Each crystal was relaxed beforehand in r²SCAN+rVV10 in VASP. The learned potential PET-MAD ranked its faces and endings, and with D3 chose the arrangement, and but for magnetic metals and some other magnets set the film's thinning and inner displacements and each slab's far face, which DFT holds as they are. r²SCAN+rVV10 in our DFT code (PAW, 480 eV, dipole correction) relaxed up to 6 Å on each side of the interface, and the same atoms of each slab alone, for up to three pairs of endings. The values are those of the pair with the highest work of separation less the cost of its two cuts, which is the potential's less what the bare slabs gain in DFT. Band edges are those of the unstrained bulk crystals in HSE06, plus any spin–orbit shift from r²SCAN in VASP, lined up by the atoms' potentials in each slab's middle, and followed to the interface along any field there.", "check_against_measurements": {"summary": "The valence offsets were compared with published measurements on 103 pairs, whatever face was measured, and the conduction offsets on 40, many of them derived from measured gaps. They were 0.91 and 0.93 eV off (root mean square). Half of the valence offsets were within 0.38 eV, but 19 missed by over 1 eV, and the worst by 3.9 eV. Sorted afterwards, those with a face that is said to be made neutral by a partly filled plane, or with a warning of a field, did no better than predicting no change, and those with a gap of over 6 eV were about 1.2 eV off. The work and the dipole are unchecked. About a fifth of the library was added after this comparison: most of its magnets, ordered alloys and semimetals, every crystal of over 24 atoms, and those with Pr, Nd or a noble gas.", "properties": {"valence offset": {"bar": "missed, with a mean error in a change of 0.92 eV, against a bar of 0.35 and 1.76 for predicting no change", "least_change_taken_as_resolved": "0.95 eV"}, "conduction offset": {"bar": "missed, with a mean error in a change of 0.70 eV, against a bar of 0.35 and 1.42 for predicting no change", "least_change_taken_as_resolved": "0.95 eV"}}}, "known_limit": "Our DFT code often warns that a k-mesh, which is shifted off Γ, lacks the crystal's symmetry. For 107 bulk crystals with that warning, the HSE06 gaps were within 0.1 eV of VASP's. Its effect on the slabs is untested.", "warnings": ["InGa₃N₄ is a small ordered cell, which stands for a crystal whose mixed atoms are usually disordered. Its gap and band edges may differ from a random one's by a few tenths of an eV.", "Nothing tests how far the two crystals would react in time, or whether this interface could be grown. Other faces, endings or oxygen contents can give very different values."], "substrate": {"formula": "Mg2Si", "space_group": "Fm-3m", "lattice_lengths_A": [6.322, 6.322, 6.322], "face": "(111)", "cells_in_the_ending": 1, "outer_planes_before_relaxing": "Mg, Si at 0.9 Å, Mg at 1.8 Å", "on_the_relaxed_bare_face": "each element's outermost atom lies at a depth of 0.0 Å for Mg and 0.7 Å for Si", "hse06_gap_eV": 0.54, "r2scan_rvv10_gap_without_spin_orbit_coupling_eV": 0.4, "spin_orbit_coupling_included": false, "bare_ionisation_energy_eV": 3.43, "bare_electron_affinity_eV": 2.9}, "film": {"formula": "InGa3N4", "space_group": "Cm", "lattice_lengths_A": [12.058, 3.263, 5.677], "face": "(010)", "cells_in_the_ending": 1, "outer_planes_before_relaxing": "InGa₃N₄, InGa₃N₄ at 1.6 Å", "on_the_relaxed_bare_face": "each element's outermost atom lies at a depth of 0.0 Å for N, 0.1 Å for In and 0.4 Å for Ga", "note": "The lattice lengths are the unstrained crystal's, and the bare levels the strained film's.", "hse06_gap_eV": 2.19, "r2scan_rvv10_gap_without_spin_orbit_coupling_eV": 1.36, "spin_orbit_coupling_included": true, "bare_ionisation_energy_eV": 6.16, "bare_electron_affinity_eV": 3.97}, "fit": "2 cells of InGa₃N₄(010) on 7 of Mg₂Si(111), with [102] along [2-31], in 121.1 Å² and 371 atoms; the film is strained by +4.2% and −4.0% in the plane and −0.1% along its normal", "values": {"valence_offset_eV": -1.64, "conduction_offset_eV": 0.01, "work_of_separation_J_per_m2": 1.67, "shortest_distance_across_A": 2.02, "interface_dipole_eV": 1.09, "alignment": "between types I and II, as the two conduction edges are nearly level"}, "standard_errors": {}, "definitions": {"valence_offset_eV": "The film's valence edge less the substrate's.", "conduction_offset_eV": "The film's conduction edge less the substrate's.", "work_of_separation_J_per_m2": "The energy to part the interface into two relaxed slabs, with the film still strained.", "shortest_distance_across_A": "The shortest distance between an atom of the substrate and one of the film.", "interface_dipole_eV": "How far joining raises the film's levels against the substrate's, from where a common vacuum level puts them."}, "search": ["the learned potential PET-MAD, with D3's dispersion, relaxed 32 placings, and has a work of separation of 1.75 J/m² for this one", "Mg₂Si ends, before relaxing and in one cell of its face, in Mg, Si at 0.9 Å, Mg at 1.8 Å", "InGa₃N₄ ends, before relaxing and in one cell of its face, in InGa₃N₄, InGa₃N₄ at 1.6 Å", "InGa₃N₄'s indices are on its ordered cell's axes, and its (010) is the (11-20) face of its parent wurtzite"], "other_endings": [], "bonding": "shortest distance across 2.02 Å (N–Mg, the film's atom first); contacts within 1.17 times their covalent radii and 0.7 Å of both atoms' shortest: N–Mg 6.6 per nm² at 2.02–2.35 Å, Ga–Mg 1.7 per nm² at 2.59–2.80 Å, In–Si 1.7 per nm² at 2.71–2.74 Å", "structure": {"cell_A": [[-2.235, 11.614, 0.0], [-8.94, -7.743, 0.0], [0.0, 0.0, 60.48]], "symbols": "Mg Si Mg Mg Si Mg Mg Si Mg Mg Si Mg Mg Si Mg Mg Si Mg Mg Si Mg Mg Si Mg Mg Si Mg Mg Si Mg Mg Si Mg Mg Si Mg Mg Si Mg Mg Si Mg Mg Si Mg Mg Si Mg Mg Si Mg Mg Si Mg Mg Si Mg Mg Si Mg Mg Si Mg Mg Si Mg Mg Si Mg Mg Si Mg Mg Si Mg Mg Si Mg Mg Si Mg Mg Si Mg Mg Si Mg Mg Si Mg Mg Si Mg Mg Si Mg Mg Si Mg Mg Si Mg Mg Si Mg Mg Si Mg Mg Si Mg Mg Si Mg Mg Si Mg Mg Si Mg Mg Si Mg Mg Si Mg Mg Si Mg Mg Si Mg Mg Si Mg Mg Si Mg Mg Si Mg Mg Si Mg Mg Si Mg In Ga Ga Ga N N N N In Ga Ga Ga N N N N In Ga Ga Ga N N N N In Ga Ga Ga N N N N In Ga Ga Ga N N N N In Ga Ga Ga N N N N In Ga Ga Ga N N N N In Ga Ga Ga N N N N In Ga Ga Ga N N N N In Ga Ga Ga N N N N In Ga Ga Ga N N N N In Ga Ga Ga N N N N In Ga Ga Ga N N N N In Ga Ga Ga N N N N In Ga Ga Ga N N N N In Ga Ga Ga N N N N In Ga Ga Ga N N N N In Ga Ga Ga N N N N In Ga Ga Ga N N N N In Ga Ga Ga N N N N In Ga Ga Ga N N N N In Ga Ga Ga N N N N In Ga Ga Ga N N N N In Ga Ga Ga N N N N In Ga Ga Ga N N N N In Ga Ga Ga N N N N In Ga Ga Ga N N N N In Ga Ga Ga N N N N", "substrate_atoms": 147, "positions_from_the_learned_potential_A": [[-6.71, -1.29, 6.9], [-6.71, -3.87, 7.58], [-4.47, -2.58, 8.57], [-6.7, -3.87, 10.35], [-4.47, -2.58, 11.28], [-6.71, -1.29, 12.18], [-4.47, -2.58, 14.0], [-6.71, -1.29, 14.92], [-6.71, -3.87, 15.83], [-6.71, -1.29, 17.65], [-6.71, -3.87, 18.57], [-4.47, -2.58, 19.48], [-6.71, -3.87, 21.3], [-4.47, -2.58, 22.22], [-6.71, -1.29, 23.13], [-4.47, -2.58, 24.95], [-6.71, -1.3, 25.88], [-6.68, -3.94, 26.82], [-6.78, -1.49, 28.63], [-6.77, -4.04, 29.5], [-4.69, -2.92, 30.42], [-8.94, 2.58, 6.9], [-8.94, 0.0, 7.58], [-6.7, 1.29, 8.57], [-8.94, 0.0, 10.35], [-6.7, 1.29, 11.28], [-8.94, 2.58, 12.18], [-6.71, 1.29, 14.0], [-8.94, 2.58, 14.92], [-8.94, 0.0, 15.83], [-8.94, 2.58, 17.65], [-8.94, 0.0, 18.57], [-6.71, 1.29, 19.48], [-8.94, 0.0, 21.3], [-6.71, 1.29, 22.22], [-8.94, 2.58, 23.13], [-6.71, 1.29, 24.95], [-8.97, 2.61, 25.83], [-8.95, 0.04, 26.73], [-9.02, 2.56, 28.58], [-9.0, 0.04, 29.37], [-6.62, 1.01, 30.27], [-4.47, 2.58, 6.9], [-4.47, 0.0, 7.58], [-2.23, 1.29, 8.57], [-4.47, 0.0, 10.35], [-2.23, 1.29, 11.28], [-4.47, 2.58, 12.18], [-2.24, 1.29, 14.0], [-4.47, 2.58, 14.92], [-4.47, 0.0, 15.83], [-4.47, 2.58, 17.65], [-4.47, 0.0, 18.57], [-2.24, 1.29, 19.48], [-4.47, 0.0, 21.3], [-2.24, 1.29, 22.22], [-4.47, 2.58, 23.13], [-2.24, 1.29, 24.95], [-4.45, 2.55, 25.84], [-4.47, -0.04, 26.77], [-4.51, 2.58, 28.54], [-4.42, -0.14, 29.52], [-2.44, 1.5, 30.34], [-6.71, 6.45, 6.9], [-6.71, 3.87, 7.58], [-4.47, 5.16, 8.57], [-6.7, 3.87, 10.35], [-4.47, 5.16, 11.28], [-6.71, 6.45, 12.18], [-4.47, 5.16, 14.0], [-6.71, 6.45, 14.92], [-6.71, 3.87, 15.83], [-6.71, 6.45, 17.65], [-6.71, 3.87, 18.57], [-4.47, 5.16, 19.48], [-6.71, 3.87, 21.3], [-4.47, 5.16, 22.22], [-6.71, 6.45, 23.13], [-4.47, 5.16, 24.95], [-6.69, 6.42, 25.84], [-6.7, 3.81, 26.77], [-6.82, 6.32, 28.58], [-6.7, 3.68, 29.47], [-4.65, 5.16, 30.39], [-8.94, -5.16, 6.9], [-8.94, -7.74, 7.58], [-8.94, 5.16, 8.57], [-11.17, 3.87, 10.35], [-8.94, 5.16, 11.28], [-8.94, -5.16, 12.18], [-8.94, 5.16, 14.0], [-8.94, -5.16, 14.92], [0.0, 0.0, 15.83], [-8.94, -5.16, 17.65], [0.0, 0.0, 18.57], [-8.94, 5.16, 19.48], [0.0, 0.0, 21.3], [-8.94, 5.16, 22.22], [-8.94, -5.16, 23.13], [-8.94, 5.16, 24.95], [-8.96, -5.14, 25.85], [-8.95, -7.67, 26.8], [-9.0, -5.09, 28.64], [-0.07, 0.16, 29.56], [-8.91, 4.81, 30.57], [-2.23, 6.45, 6.9], [-2.23, 3.87, 7.58], [-8.94, -2.58, 8.57], [-2.23, 3.87, 10.35], [-8.94, -2.58, 11.28], [-2.24, 6.45, 12.18], [-8.94, -2.58, 14.0], [-2.24, 6.45, 14.92], [-2.24, 3.87, 15.83], [-2.24, 6.45, 17.65], [-2.24, 3.87, 18.57], [-8.94, -2.58, 19.48], [-2.24, 3.87, 21.3], [-8.94, -2.58, 22.22], [-2.24, 6.45, 23.13], [-8.94, -2.58, 24.95], [-2.24, 6.46, 25.85], [-2.25, 3.92, 26.8], [-2.31, 6.57, 28.62], [-2.36, 4.0, 29.56], [-9.17, -2.45, 30.51], [-2.23, -1.29, 6.9], [-4.47, 7.74, 7.58], [-2.23, 9.03, 8.57], [-4.47, 7.74, 10.35], [-2.23, 9.03, 11.28], [-2.24, -1.29, 12.18], [-2.24, 9.03, 14.0], [-2.24, -1.29, 14.92], [-4.47, 7.74, 15.83], [-2.24, -1.29, 17.65], [-4.47, 7.74, 18.57], [-2.24, 9.03, 19.48], [-4.47, 7.74, 21.3], [-2.24, 9.03, 22.22], [-2.24, -1.29, 23.13], [-2.24, 9.03, 24.95], [-2.22, -1.29, 25.84], [-4.49, 7.73, 26.78], [-2.26, -1.31, 28.53], [-4.5, 7.77, 29.53], [-2.76, 9.44, 30.7], [-7.81, -4.92, 53.42], [-9.37, 3.67, 53.12], [-2.64, 9.48, 53.14], [-5.4, -3.15, 53.05], [-8.59, -6.8, 53.35], [-9.79, 1.94, 53.58], [-6.76, -1.87, 53.23], [-5.73, -4.92, 53.42], [-8.94, 0.97, 51.91], [-8.01, -2.09, 51.77], [-1.75, 3.84, 51.84], [-0.74, 0.77, 51.78], [-4.06, -2.94, 51.71], [-8.76, -3.85, 51.87], [-2.39, 1.97, 51.77], [-3.48, 10.51, 51.76], [-7.88, -4.82, 50.18], [-9.13, 3.72, 50.11], [-2.82, 9.62, 50.12], [-5.2, -3.14, 50.1], [-8.58, -6.82, 50.13], [-9.83, 1.93, 50.2], [-6.84, -1.92, 50.12], [-7.98, 6.61, 50.16], [-8.99, 0.96, 48.52], [-7.99, -2.09, 48.52], [-1.72, 3.82, 48.52], [-0.73, 0.73, 48.52], [-4.1, -2.97, 48.52], [-8.74, -3.85, 48.52], [-2.36, 1.96, 48.52], [-3.52, 10.48, 48.52], [-7.87, -4.84, 46.89], [-9.11, 3.72, 46.89], [-2.84, 9.63, 46.89], [-5.2, -3.14, 46.89], [-8.57, -6.84, 46.89], [-9.86, 1.96, 46.89], [-6.83, -1.91, 46.89], [-7.99, 6.61, 46.89], [-8.99, 0.96, 45.26], [-7.99, -2.09, 45.26], [-1.72, 3.82, 45.26], [-0.73, 0.73, 45.26], [-4.1, -2.97, 45.26], [-8.74, -3.85, 45.26], [-2.36, 1.96, 45.26], [-3.52, 10.48, 45.26], [-7.87, -4.84, 43.63], [-9.11, 3.72, 43.63], [-2.84, 9.63, 43.63], [-5.2, -3.14, 43.63], [-8.57, -6.84, 43.63], [-9.86, 1.96, 43.63], [-6.83, -1.91, 43.63], [-7.99, 6.61, 43.63], [-8.99, 0.96, 42.0], [-7.99, -2.09, 42.0], [-1.72, 3.82, 42.0], [-0.73, 0.73, 42.0], [-4.1, -2.97, 42.01], [-8.74, -3.85, 42.0], [-2.36, 1.96, 42.01], [-3.52, 10.48, 42.0], [-7.87, -4.84, 40.37], [-9.11, 3.72, 40.38], [-2.84, 9.63, 40.38], [-5.2, -3.14, 40.38], [-8.57, -6.84, 40.38], [-9.86, 1.96, 40.37], [-6.83, -1.91, 40.38], [-7.99, 6.61, 40.38], [-8.99, 0.96, 38.75], [-7.99, -2.09, 38.75], [-1.72, 3.82, 38.75], [-0.73, 0.73, 38.75], [-4.1, -2.97, 38.75], [-8.74, -3.85, 38.75], [-2.36, 1.96, 38.75], [-3.52, 10.48, 38.75], [-7.87, -4.84, 37.12], [-9.11, 3.72, 37.12], [-2.84, 9.63, 37.12], [-5.2, -3.14, 37.12], [-8.57, -6.84, 37.12], [-9.86, 1.96, 37.12], [-6.83, -1.91, 37.12], [-7.99, 6.61, 37.12], [-9.01, 0.98, 35.43], [-8.02, -2.09, 35.61], [-1.71, 3.8, 35.5], [-0.74, 0.73, 35.52], [-4.07, -2.93, 35.54], [-8.72, -3.87, 35.42], [-2.38, 1.94, 35.49], [-3.51, 10.48, 35.5], [-7.88, -4.89, 33.74], [-9.15, 3.68, 33.9], [-2.87, 9.58, 33.9], [-5.16, -3.05, 33.94], [-8.55, -6.87, 33.89], [-9.87, 1.9, 33.69], [-6.76, -1.83, 34.0], [-5.76, -4.89, 33.96], [-9.07, 0.86, 31.97], [-8.18, -2.15, 32.87], [-1.67, 3.67, 32.29], [-0.74, 0.56, 32.37], [-4.1, -2.89, 32.36], [-8.71, -3.8, 32.13], [-2.22, 1.83, 32.36], [-3.6, 10.38, 32.31], [-4.46, 4.76, 53.42], [-3.79, 1.74, 53.12], [-5.99, -0.2, 53.14], [-2.05, 6.53, 53.05], [-5.24, 2.88, 53.35], [-4.2, 0.0, 53.58], [-3.41, 7.8, 53.23], [-2.38, 4.76, 53.42], [-3.35, -0.96, 51.91], [-4.65, 7.59, 51.77], [-7.34, 5.77, 51.84], [-6.33, 2.71, 51.78], [-9.64, -1.01, 51.71], [-5.41, 5.82, 51.87], [-7.98, 3.9, 51.77], [-6.83, 0.83, 51.76], [-4.53, 4.86, 50.18], [-3.54, 1.78, 50.11], [-6.17, -0.06, 50.12], [-1.85, 6.54, 50.1], [-5.23, 2.86, 50.13], [-4.24, -0.01, 50.2], [-3.48, 7.76, 50.12], [-2.4, 4.68, 50.16], [-3.4, -0.97, 48.52], [-4.64, 7.59, 48.52], [-7.31, 5.76, 48.52], [-6.31, 2.67, 48.52], [-9.69, -1.03, 48.52], [-5.38, 5.83, 48.52], [-7.95, 3.89, 48.52], [-6.87, 0.8, 48.52], [-4.52, 4.84, 46.89], [-3.52, 1.79, 46.89], [-6.19, -0.05, 46.89], [-1.84, 6.54, 46.89], [-5.22, 2.84, 46.89], [-4.27, 0.02, 46.89], [-3.48, 7.77, 46.89], [-2.4, 4.68, 46.89], [-3.4, -0.97, 45.26], [-4.64, 7.59, 45.26], [-7.31, 5.76, 45.26], [-6.31, 2.67, 45.26], [-9.69, -1.03, 45.26], [-5.38, 5.83, 45.26], [-7.95, 3.89, 45.26], [-6.87, 0.8, 45.26], [-4.52, 4.84, 43.63], [-3.52, 1.79, 43.63], [-6.19, -0.05, 43.63], [-1.84, 6.54, 43.63], [-5.22, 2.84, 43.63], [-4.27, 0.02, 43.63], [-3.48, 7.77, 43.63], [-2.4, 4.68, 43.63], [-3.4, -0.97, 42.0], [-4.64, 7.59, 42.0], [-7.31, 5.76, 42.0], [-6.31, 2.67, 42.0], [-9.69, -1.03, 42.01], [-5.38, 5.83, 42.0], [-7.95, 3.89, 42.01], [-6.87, 0.8, 42.0], [-4.52, 4.84, 40.37], [-3.52, 1.79, 40.38], [-6.19, -0.05, 40.38], [-1.84, 6.54, 40.38], [-5.22, 2.84, 40.38], [-4.27, 0.02, 40.37], [-3.48, 7.77, 40.38], [-2.4, 4.68, 40.38], [-3.4, -0.97, 38.75], [-4.64, 7.59, 38.75], [-7.31, 5.76, 38.75], [-6.31, 2.67, 38.75], [-9.69, -1.03, 38.75], [-5.38, 5.83, 38.75], [-7.95, 3.89, 38.75], [-6.87, 0.8, 38.75], [-4.52, 4.84, 37.12], [-3.52, 1.79, 37.12], [-6.19, -0.05, 37.12], [-1.84, 6.54, 37.12], [-5.22, 2.84, 37.12], [-4.27, 0.02, 37.12], [-3.48, 7.77, 37.12], [-2.4, 4.68, 37.12], [-3.41, -0.93, 35.44], [-4.65, 7.59, 35.52], [-7.31, 5.75, 35.55], [-6.31, 2.68, 35.51], [-9.7, -1.03, 35.5], [-5.39, 5.82, 35.46], [-7.96, 3.88, 35.5], [-6.88, 0.83, 35.5], [-4.47, 4.85, 33.83], [-3.53, 1.78, 33.84], [-6.22, 0.08, 33.83], [-1.86, 6.51, 33.86], [-5.23, 2.88, 33.83], [-4.3, 0.03, 33.76], [-3.49, 7.71, 33.85], [-2.38, 4.62, 33.84], [-3.49, -0.87, 32.03], [-4.74, 7.66, 32.29], [-7.12, 5.78, 32.61], [-6.55, 2.85, 32.38], [-9.63, -1.14, 32.34], [-5.33, 5.83, 32.16], [-8.02, 4.14, 32.39], [-6.96, 1.01, 32.28]], "relaxed_positions_A": [[-6.71, -1.29, 6.9], [-6.71, -3.87, 7.58], [-4.47, -2.58, 8.57], [-6.7, -3.87, 10.35], [-4.47, -2.58, 11.28], [-6.71, -1.29, 12.18], [-4.47, -2.58, 14.0], [-6.71, -1.29, 14.92], [-6.71, -3.87, 15.83], [-6.71, -1.29, 17.65], [-6.71, -3.87, 18.57], [-4.47, -2.58, 19.48], [-6.71, -3.87, 21.3], [-4.47, -2.58, 22.22], [-6.71, -1.29, 23.13], [-4.47, -2.58, 24.95], [-6.71, -1.3, 25.91], [-6.69, -3.94, 26.81], [-6.73, -1.49, 28.67], [-6.77, -4.06, 29.52], [-4.67, -2.94, 30.44], [-8.94, 2.58, 6.9], [-8.94, 0.0, 7.58], [-6.7, 1.29, 8.57], [-8.94, 0.0, 10.35], [-6.7, 1.29, 11.28], [-8.94, 2.58, 12.18], [-6.71, 1.29, 14.0], [-8.94, 2.58, 14.92], [-8.94, 0.0, 15.83], [-8.94, 2.58, 17.65], [-8.94, 0.0, 18.57], [-6.71, 1.29, 19.48], [-8.94, 0.0, 21.3], [-6.71, 1.29, 22.22], [-8.94, 2.58, 23.13], [-6.71, 1.29, 24.95], [-8.97, 2.62, 25.85], [-8.95, 0.05, 26.73], [-9.01, 2.57, 28.6], [-8.99, 0.05, 29.39], [-6.61, 1.01, 30.31], [-4.47, 2.58, 6.9], [-4.47, 0.0, 7.58], [-2.23, 1.29, 8.57], [-4.47, 0.0, 10.35], [-2.23, 1.29, 11.28], [-4.47, 2.58, 12.18], [-2.24, 1.29, 14.0], [-4.47, 2.58, 14.92], [-4.47, 0.0, 15.83], [-4.47, 2.58, 17.65], [-4.47, 0.0, 18.57], [-2.24, 1.29, 19.48], [-4.47, 0.0, 21.3], [-2.24, 1.29, 22.22], [-4.47, 2.58, 23.13], [-2.24, 1.29, 24.95], [-4.44, 2.55, 25.86], [-4.46, -0.04, 26.78], [-4.5, 2.57, 28.57], [-4.41, -0.15, 29.55], [-2.43, 1.51, 30.36], [-6.71, 6.45, 6.9], [-6.71, 3.87, 7.58], [-4.47, 5.16, 8.57], [-6.7, 3.87, 10.35], [-4.47, 5.16, 11.28], [-6.71, 6.45, 12.18], [-4.47, 5.16, 14.0], [-6.71, 6.45, 14.92], [-6.71, 3.87, 15.83], [-6.71, 6.45, 17.65], [-6.71, 3.87, 18.57], [-4.47, 5.16, 19.48], [-6.71, 3.87, 21.3], [-4.47, 5.16, 22.22], [-6.71, 6.45, 23.13], [-4.47, 5.16, 24.95], [-6.68, 6.42, 25.86], [-6.69, 3.8, 26.77], [-6.79, 6.32, 28.59], [-6.69, 3.67, 29.5], [-4.65, 5.17, 30.4], [-8.94, -5.16, 6.9], [-8.94, -7.74, 7.58], [-8.94, 5.16, 8.57], [-11.17, 3.87, 10.35], [-8.94, 5.16, 11.28], [-8.94, -5.16, 12.18], [-8.94, 5.16, 14.0], [-8.94, -5.16, 14.92], [0.0, 0.0, 15.83], [-8.94, -5.16, 17.65], [0.0, 0.0, 18.57], [-8.94, 5.16, 19.48], [0.0, 0.0, 21.3], [-8.94, 5.16, 22.22], [-8.94, -5.16, 23.13], [-8.94, 5.16, 24.95], [-8.97, -5.13, 25.87], [-8.95, -7.66, 26.8], [-9.0, -5.08, 28.66], [-0.09, 0.17, 29.59], [-8.9, 4.81, 30.58], [-2.23, 6.45, 6.9], [-2.23, 3.87, 7.58], [-8.94, -2.58, 8.57], [-2.23, 3.87, 10.35], [-8.94, -2.58, 11.28], [-2.24, 6.45, 12.18], [-8.94, -2.58, 14.0], [-2.24, 6.45, 14.92], [-2.24, 3.87, 15.83], [-2.24, 6.45, 17.65], [-2.24, 3.87, 18.57], [-8.94, -2.58, 19.48], [-2.24, 3.87, 21.3], [-8.94, -2.58, 22.22], [-2.24, 6.45, 23.13], [-8.94, -2.58, 24.95], [-2.24, 6.46, 25.86], [-2.24, 3.92, 26.8], [-2.32, 6.57, 28.65], [-2.37, 4.0, 29.59], [-9.16, -2.46, 30.51], [-2.23, -1.29, 6.9], [-4.47, 7.74, 7.58], [-2.23, 9.03, 8.57], [-4.47, 7.74, 10.35], [-2.23, 9.03, 11.28], [-2.24, -1.29, 12.18], [-2.24, 9.03, 14.0], [-2.24, -1.29, 14.92], [-4.47, 7.74, 15.83], [-2.24, -1.29, 17.65], [-4.47, 7.74, 18.57], [-2.24, 9.03, 19.48], [-4.47, 7.74, 21.3], [-2.24, 9.03, 22.22], [-2.24, -1.29, 23.13], [-2.24, 9.03, 24.95], [-2.22, -1.29, 25.85], [-4.48, 7.74, 26.78], [-2.26, -1.3, 28.55], [-4.5, 7.78, 29.55], [-2.77, 9.46, 30.72], [-7.81, -4.93, 53.44], [-9.37, 3.67, 53.13], [-2.64, 9.48, 53.15], [-5.4, -3.16, 53.06], [-8.59, -6.81, 53.36], [-9.79, 1.93, 53.59], [-6.76, -1.88, 53.24], [-5.73, -4.92, 53.43], [-8.94, 0.97, 51.92], [-8.01, -2.1, 51.78], [-1.75, 3.83, 51.85], [-0.74, 0.77, 51.79], [-4.06, -2.95, 51.72], [-8.76, -3.86, 51.89], [-2.39, 1.96, 51.79], [-3.48, 10.51, 51.77], [-7.88, -4.83, 50.19], [-9.13, 3.71, 50.12], [-2.82, 9.61, 50.13], [-5.2, -3.14, 50.11], [-8.58, -6.83, 50.14], [-9.83, 1.92, 50.22], [-6.84, -1.93, 50.13], [-7.98, 6.6, 50.17], [-8.99, 0.96, 48.53], [-7.99, -2.09, 48.54], [-1.72, 3.82, 48.54], [-0.73, 0.73, 48.54], [-4.1, -2.97, 48.54], [-8.74, -3.86, 48.53], [-2.36, 1.95, 48.54], [-3.52, 10.48, 48.54], [-7.87, -4.85, 46.91], [-9.11, 3.71, 46.91], [-2.84, 9.63, 46.91], [-5.2, -3.15, 46.91], [-8.57, -6.85, 46.91], [-9.86, 1.95, 46.91], [-6.83, -1.92, 46.91], [-7.99, 6.6, 46.91], [-8.99, 0.96, 45.28], [-7.99, -2.09, 45.28], [-1.72, 3.82, 45.28], [-0.73, 0.73, 45.28], [-4.1, -2.97, 45.28], [-8.74, -3.86, 45.28], [-2.36, 1.95, 45.28], [-3.52, 10.48, 45.28], [-7.87, -4.85, 43.65], [-9.11, 3.71, 43.65], [-2.84, 9.63, 43.65], [-5.2, -3.15, 43.65], [-8.57, -6.85, 43.65], [-9.86, 1.95, 43.65], [-6.83, -1.92, 43.65], [-7.99, 6.6, 43.65], [-8.99, 0.96, 42.02], [-7.99, -2.09, 42.02], [-1.72, 3.82, 42.02], [-0.73, 0.73, 42.02], [-4.1, -2.97, 42.02], [-8.74, -3.86, 42.02], [-2.36, 1.95, 42.02], [-3.52, 10.48, 42.02], [-7.87, -4.85, 40.39], [-9.11, 3.71, 40.39], [-2.84, 9.63, 40.39], [-5.2, -3.15, 40.39], [-8.57, -6.85, 40.39], [-9.86, 1.95, 40.39], [-6.83, -1.92, 40.39], [-7.99, 6.6, 40.39], [-8.99, 0.96, 38.76], [-7.99, -2.09, 38.76], [-1.72, 3.82, 38.76], [-0.73, 0.73, 38.76], [-4.1, -2.97, 38.76], [-8.74, -3.86, 38.76], [-2.36, 1.95, 38.76], [-3.52, 10.48, 38.76], [-7.87, -4.85, 37.13], [-9.11, 3.71, 37.13], [-2.84, 9.63, 37.13], [-5.2, -3.15, 37.13], [-8.57, -6.85, 37.13], [-9.86, 1.95, 37.13], [-6.83, -1.92, 37.13], [-7.99, 6.6, 37.13], [-9.01, 0.98, 35.43], [-8.02, -2.09, 35.62], [-1.71, 3.8, 35.5], [-0.74, 0.72, 35.53], [-4.07, -2.93, 35.56], [-8.72, -3.88, 35.44], [-2.38, 1.94, 35.52], [-3.52, 10.48, 35.52], [-7.88, -4.89, 33.73], [-9.16, 3.69, 33.91], [-2.88, 9.58, 33.91], [-5.17, -3.05, 33.95], [-8.56, -6.86, 33.92], [-9.88, 1.91, 33.71], [-6.77, -1.83, 34.03], [-5.77, -4.89, 33.99], [-9.09, 0.87, 31.97], [-8.19, -2.14, 32.88], [-1.7, 3.68, 32.27], [-0.73, 0.56, 32.37], [-4.11, -2.9, 32.38], [-8.72, -3.78, 32.14], [-2.22, 1.83, 32.38], [-3.61, 10.38, 32.35], [-4.46, 4.75, 53.44], [-3.79, 1.73, 53.13], [-5.99, -0.2, 53.15], [-2.05, 6.52, 53.06], [-5.24, 2.87, 53.36], [-4.2, -0.0, 53.59], [-3.41, 7.8, 53.24], [-2.38, 4.75, 53.43], [-3.35, -0.97, 51.92], [-4.65, 7.58, 51.78], [-7.34, 5.77, 51.85], [-6.33, 2.7, 51.79], [-9.64, -1.01, 51.72], [-5.41, 5.82, 51.89], [-7.98, 3.9, 51.79], [-6.83, 0.83, 51.77], [-4.53, 4.85, 50.19], [-3.54, 1.77, 50.12], [-6.17, -0.07, 50.13], [-1.85, 6.53, 50.11], [-5.23, 2.85, 50.14], [-4.24, -0.01, 50.22], [-3.48, 7.75, 50.13], [-2.4, 4.67, 50.17], [-3.4, -0.98, 48.53], [-4.64, 7.59, 48.54], [-7.31, 5.75, 48.54], [-6.31, 2.66, 48.54], [-9.69, -1.04, 48.54], [-5.38, 5.82, 48.53], [-7.95, 3.89, 48.54], [-6.87, 0.8, 48.54], [-4.52, 4.83, 46.91], [-3.52, 1.78, 46.91], [-6.19, -0.05, 46.91], [-1.84, 6.53, 46.91], [-5.22, 2.83, 46.91], [-4.27, 0.01, 46.91], [-3.48, 7.76, 46.91], [-2.4, 4.67, 46.91], [-3.4, -0.98, 45.28], [-4.64, 7.59, 45.28], [-7.31, 5.75, 45.28], [-6.31, 2.66, 45.28], [-9.69, -1.04, 45.28], [-5.38, 5.82, 45.28], [-7.95, 3.89, 45.28], [-6.87, 0.8, 45.28], [-4.52, 4.83, 43.65], [-3.52, 1.78, 43.65], [-6.19, -0.05, 43.65], [-1.84, 6.53, 43.65], [-5.22, 2.83, 43.65], [-4.27, 0.01, 43.65], [-3.48, 7.76, 43.65], [-2.4, 4.67, 43.65], [-3.4, -0.98, 42.02], [-4.64, 7.59, 42.02], [-7.31, 5.75, 42.02], [-6.31, 2.66, 42.02], [-9.69, -1.04, 42.02], [-5.38, 5.82, 42.02], [-7.95, 3.89, 42.02], [-6.87, 0.8, 42.02], [-4.52, 4.83, 40.39], [-3.52, 1.78, 40.39], [-6.19, -0.05, 40.39], [-1.84, 6.53, 40.39], [-5.22, 2.83, 40.39], [-4.27, 0.01, 40.39], [-3.48, 7.76, 40.39], [-2.4, 4.67, 40.39], [-3.4, -0.98, 38.76], [-4.64, 7.59, 38.76], [-7.31, 5.75, 38.76], [-6.31, 2.66, 38.76], [-9.69, -1.04, 38.76], [-5.38, 5.82, 38.76], [-7.95, 3.89, 38.76], [-6.87, 0.8, 38.76], [-4.52, 4.83, 37.13], [-3.52, 1.78, 37.13], [-6.19, -0.05, 37.13], [-1.84, 6.53, 37.13], [-5.22, 2.83, 37.13], [-4.27, 0.01, 37.13], [-3.48, 7.76, 37.13], [-2.4, 4.67, 37.13], [-3.41, -0.93, 35.44], [-4.66, 7.58, 35.53], [-7.32, 5.74, 35.55], [-6.31, 2.67, 35.52], [-9.7, -1.03, 35.53], [-5.4, 5.81, 35.48], [-7.96, 3.88, 35.52], [-6.88, 0.83, 35.52], [-4.48, 4.86, 33.84], [-3.53, 1.78, 33.85], [-6.22, 0.08, 33.84], [-1.86, 6.5, 33.88], [-5.23, 2.88, 33.86], [-4.3, 0.03, 33.78], [-3.49, 7.71, 33.88], [-2.39, 4.62, 33.85], [-3.5, -0.86, 32.03], [-4.74, 7.66, 32.29], [-7.15, 5.8, 32.6], [-6.55, 2.85, 32.39], [-9.64, -1.12, 32.37], [-5.34, 5.84, 32.18], [-8.03, 4.13, 32.41], [-6.97, 1.01, 32.32]], "largest_force_eV_per_A": 0.05}, "run_times": ["structure search with the learned potential PET-MAD and D3 (371 atoms): 636 s on 16 vCPUs (Intel Xeon).", "r²SCAN+rVV10 potentials and edges of a bulk crystal in our DFT code, 2 runs (3 to 8 atoms): 5 to 13 s each on 16 vCPUs (AMD EPYC).", "HSE06 band edges of a bulk crystal in our DFT code, 2 runs (3 to 8 atoms): 7 to 9 s each on 16 vCPUs (AMD EPYC, Intel Xeon).", "r²SCAN+rVV10 relaxation of a slab in our DFT code, 3 runs (147 to 371 atoms): 201 to 2,790 s each on 16 vCPUs (Intel Xeon).", "r²SCAN+rVV10 single point of a slab in our DFT code, 3 runs (147 to 371 atoms): 123 to 504 s each on 16 vCPUs (Intel Xeon)."]}